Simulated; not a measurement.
{"series": "Adsorption of SiMe3(OMe) on bare oxides, beyond DFT", "what_changes": "the oxide", "about": "These values are gathered from the members' own records, and the series may have further members that aren't given here. A pair of members is compared in the methods that have both. The methods disagree on it if two put it in opposite orders, each by more than any stated margin, and it's otherwise too close to tell if one is within that margin. Signs are counted likewise. A percentage is null where the mean size is within the margin. Agreement between methods doesn't show that they're right.", "quantities": [{"quantity": "adsorption energy, in eV", "methods_and_checks": ["Plane-wave PAW DFT, with one adsorbate in a periodic slab's cell. A learned potential proposed the poses, r²SCAN+rVV10 relaxed the best, and the other functionals took its lowest structure, which they relaxed again on metals and left as it was elsewhere, so another form may be lower in them. Each value is for the lowest structure found in which the adsorbate stays whole, counted from the clean slab and the free adsorbate, and is negative for binding. A member that reacted in every start, or in effect in its lowest structure, is missing. Reactions weren't searched for and no barrier was calculated, so a member with no remark on a lower product may be only metastable too. Members can also differ in their cell, as each one's coverage shows, and unlike surfaces in their slab's thickness and in how fully they're ended. The methods beyond DFT are single points on r²SCAN+rVV10's structures. The RPA takes the whole slab and PBEsol's orbitals, and rSE adds renormalised single excitations. A CCSD(T)-corrected value is RPA+rSE's on the slab, or failing that r²SCAN+rVV10's, plus CCSD(T)'s difference from it on a capped cluster."], "members": [{"member": "bare α-Al₂O₃(0001)", "note": "0.7 per nm²; O bonded to the surface's Al at 1.88 Å; the search also met a lower product of a reaction, at -2.09 eV in r²SCAN+rVV10; in r²SCAN+rVV10 its class is unchecked against measurements; in RPA+rSE its class is unchecked against measurements", "RPA+rSE": -1.92, "RPA": -1.75, "r²SCAN+rVV10": -2.0, "rev-vdW-DF2": -1.8, "RPBE-D3": -1.84, "HSE06-D3": -2.15, "ωB97M-V": -2.05}, {"member": "bare anatase TiO₂(101)", "note": "0.9 per nm²; O bonded to the surface's Ti at 2.27 Å; in r²SCAN+rVV10 its class is unchecked against measurements; in RPA+rSE its class is unchecked against measurements", "RPA+rSE": -1.3, "RPA": -0.93, "r²SCAN+rVV10": -1.13, "rev-vdW-DF2": -0.92, "RPBE-D3": -0.99, "HSE06-D3": -1.22, "ωB97M-V": -1.2}, {"member": "bare monoclinic ZrO₂(-111)", "note": "0.8 per nm²; O bonded to the surface's Zr at 2.38 Å; the search also met a lower product of a reaction, at -2.27 eV in r²SCAN+rVV10; in r²SCAN+rVV10 its class is unchecked against measurements; in RPA+rSE its class is unchecked against measurements", "RPA+rSE": -1.33, "RPA": -1.09, "r²SCAN+rVV10": -1.29, "rev-vdW-DF2": -1.09, "RPBE-D3": -1.06, "HSE06-D3": -1.42, "ωB97M-V": -1.41}, {"member": "bare monoclinic HfO₂(-111)", "note": "0.8 per nm²; O bonded to the surface's Hf at 2.33 Å; in r²SCAN+rVV10 its class is unchecked against measurements; in RPA+rSE its class is unchecked against measurements", "RPA+rSE": -1.41, "RPA": -1.16, "r²SCAN+rVV10": -1.38, "rev-vdW-DF2": -1.13, "RPBE-D3": -1.09, "HSE06-D3": -1.46, "ωB97M-V": -1.48}], "agreement": {"margin": 0.05, "all methods": {"on_each_member's_sign": {"agree": 4, "disagree": 0}, "on_each_pair's_order": {"agree": 4, "disagree": 0, "too_close_to_tell": 2}}, "RPA against RPA+rSE": {"on_each_member's_sign": {"agree": 4, "disagree": 0}, "on_each_pair's_order": {"agree": 5, "disagree": 0, "too_close_to_tell": 1}, "mean_difference": 0.257, "mean_absolute_difference_as_percent_of_the_mean_size": 17.3, "mean_absolute_difference_in_changes_between_members_as_percent_of_their_mean_size": 31.4}, "r²SCAN+rVV10 against RPA+rSE": {"on_each_member's_sign": {"agree": 4, "disagree": 0}, "on_each_pair's_order": {"agree": 5, "disagree": 0, "too_close_to_tell": 1}, "mean_difference": 0.04, "mean_absolute_difference_as_percent_of_the_mean_size": 5.4, "mean_absolute_difference_in_changes_between_members_as_percent_of_their_mean_size": 39.2}, "rev-vdW-DF2 against RPA+rSE": {"on_each_member's_sign": {"agree": 4, "disagree": 0}, "on_each_pair's_order": {"agree": 4, "disagree": 0, "too_close_to_tell": 2}, "mean_difference": 0.255, "mean_absolute_difference_as_percent_of_the_mean_size": 17.1, "mean_absolute_difference_in_changes_between_members_as_percent_of_their_mean_size": 42.3}, "RPBE-D3 against RPA+rSE": {"on_each_member's_sign": {"agree": 4, "disagree": 0}, "on_each_pair's_order": {"agree": 4, "disagree": 0, "too_close_to_tell": 2}, "mean_difference": 0.245, "mean_absolute_difference_as_percent_of_the_mean_size": 16.4, "mean_absolute_difference_in_changes_between_members_as_percent_of_their_mean_size": 39.2}, "HSE06-D3 against RPA+rSE": {"on_each_member's_sign": {"agree": 4, "disagree": 0}, "on_each_pair's_order": {"agree": 4, "disagree": 0, "too_close_to_tell": 2}, "mean_difference": -0.0725, "mean_absolute_difference_as_percent_of_the_mean_size": 7.6, "mean_absolute_difference_in_changes_between_members_as_percent_of_their_mean_size": 50.0}, "ωB97M-V against RPA+rSE": {"on_each_member's_sign": {"agree": 4, "disagree": 0}, "on_each_pair's_order": {"agree": 5, "disagree": 0, "too_close_to_tell": 1}, "mean_difference": -0.045, "mean_absolute_difference_as_percent_of_the_mean_size": 6.4, "mean_absolute_difference_in_changes_between_members_as_percent_of_their_mean_size": 36.1}}}]}